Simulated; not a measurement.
{"formula": "RaCaCl4", "space_group": "P2/c", "property": "Bader charges", "method": {"name": "r²SCAN+rVV10, with Bader's analysis of the density", "program": "our DFT code", "known_error": "In our tests on over 100 crystals, our DFT code's and VASP's mean charges of an element differed by 0.01 e in the median, and by about 0.3 e at most, in perchlorates, where our DFT code's match a calculation with all the electrons."}, "notes": ["A Bader charge is not an oxidation state: in a salt it's usually smaller, and in an alloy it also counts how the atoms share the space.", "Our own script averages the atoms' charges, and gives any maximum of the density on a bond between two like atoms of a non-metal or metalloid to those atoms.", "The values leave out spin–orbit coupling.", "The remaining notes are on the crystal's structure and ground state.", "Nearly all the compounds of Ra from which the hull is built are copies of like elements' compounds, so a missing competing phase is likelier than usual.", "The gap of a halide in r²SCAN+rVV10 is typically 25 to 35% too narrow, by our tests."], "structure": {"cell": {"a": 7.082, "b": 7.329, "c": 7.316, "beta": 99.21}, "sites": [["Ra", "2e", 0, 0.2334, 0.25], ["Ca", "2f", 0.5, 0.6733, 0.25], ["Cl", "4g", 0.2636, 0.4457, 0.993], ["Cl", "4g", 0.2578, 0.0689, 0.6017]], "relaxed_in": "r²SCAN+rVV10", "starting_structure": "a guess, made by putting other elements into another crystal's structure, with its cell estimated from like compounds, by learned potentials and a fit to DFT's volumes"}, "values": {"mean_charges_e": {"Ra": 1.66, "Ca": 1.61, "Cl": -0.82}, "mean_basin_volumes_Å3": {"Ra": 30.2, "Ca": 13.7, "Cl": 34.9}}, "ground_state": {"method": "r²SCAN+rVV10", "program": "our DFT code", "energy_above_hull_meV_per_atom": 33, "magnetic_order": "none"}, "notes_on_the_results": {"notes": ["The basins leave out 2% of the cell, where the density is under 0.001 electrons per bohr³."]}, "run_times": {"this_property": ["Our DFT code, r²SCAN+rVV10 single point with Bader charges (12 atoms, 120 k-points): 18 s on 16 vCPUs (Intel Xeon)."]}}